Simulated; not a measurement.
{"material": "I4/mmm Sr₄P₂O(110) on P4₂/mnm GeO₂(110)", "family": "junctions of semiconductors and insulators", "design": {"substrate": "GeO2", "film": "Sr4P2O", "fit": 1}, "method": "One abrupt interface between two stoichiometric slabs in vacuum, at 0 K, with the film strained to the substrate. Indices are on the axes of each space group's standard setting. Each crystal was relaxed beforehand in r²SCAN+rVV10 in VASP. The learned potential PET-MAD ranked its faces and endings, and with D3 chose the arrangement, and but for magnetic metals and some other magnets set the film's thinning and inner displacements and each slab's far face, which DFT holds as they are. r²SCAN+rVV10 in our DFT code (PAW, 480 eV, dipole correction) relaxed up to 6 Å on each side of the interface, and the same atoms of each slab alone, for up to three pairs of endings. The values are those of the pair with the highest work of separation less the cost of its two cuts, which is the potential's less what the bare slabs gain in DFT. Band edges are those of the unstrained bulk crystals in HSE06, plus any spin–orbit shift from r²SCAN in VASP, lined up by the atoms' potentials in each slab's middle, and followed to the interface along any field there.", "check_against_measurements": {"summary": "The valence offsets were compared with published measurements on 103 pairs, whatever face was measured, and the conduction offsets on 40, many of them derived from measured gaps. They were 0.91 and 0.93 eV off (root mean square). Half of the valence offsets were within 0.38 eV, but 19 missed by over 1 eV, and the worst by 3.9 eV. Sorted afterwards, those with a face that is said to be made neutral by a partly filled plane, or with a warning of a field, did no better than predicting no change, and those with a gap of over 6 eV were about 1.2 eV off. The work and the dipole are unchecked. About a fifth of the library was added after this comparison: most of its magnets, ordered alloys and semimetals, every crystal of over 24 atoms, and those with Pr, Nd or a noble gas.", "properties": {"valence offset": {"bar": "missed, with a mean error in a change of 0.92 eV, against a bar of 0.35 and 1.76 for predicting no change", "least_change_taken_as_resolved": "0.95 eV"}, "conduction offset": {"bar": "missed, with a mean error in a change of 0.70 eV, against a bar of 0.35 and 1.42 for predicting no change", "least_change_taken_as_resolved": "0.95 eV"}}}, "known_limit": "Our DFT code often warns that a k-mesh, which is shifted off Γ, lacks the crystal's symmetry. For 107 bulk crystals with that warning, the HSE06 gaps were within 0.1 eV of VASP's. Its effect on the slabs is untested.", "warnings": ["Nothing tests how far the two crystals would react in time, or whether this interface could be grown. Other faces, endings or oxygen contents can give very different values."], "caution": "Some of these results are doubtful; see the notes after them.", "substrate": {"formula": "GeO2", "space_group": "P4_2/mnm", "lattice_lengths_A": [4.4, 4.4, 2.875], "face": "(110)", "cells_in_the_ending": 1, "outer_planes_before_relaxing": "O, Ge₂O₂ at 1.2 Å, O at 2.4 Å", "on_the_relaxed_bare_face": "each element's outermost atom lies at a depth of 0.0 Å for O and 1.1 Å for Ge", "hse06_gap_eV": 3.75, "r2scan_rvv10_gap_without_spin_orbit_coupling_eV": 2.51, "spin_orbit_coupling_included": true, "bare_ionisation_energy_eV": 9.39, "bare_electron_affinity_eV": 5.64}, "film": {"formula": "Sr4P2O", "space_group": "I4/mmm", "lattice_lengths_A": [4.796, 4.796, 15.947], "face": "(110)", "cells_in_the_ending": 1, "outer_planes_before_relaxing": "Sr, Sr₂P₂O at 1.7 Å (the cut goes through a plane of Sr₂, and leaves it partly filled, with Sr)", "on_the_relaxed_bare_face": "each element's outermost atom lies at a depth of 0.0 Å for Sr, 1.3 Å for O and 1.6 Å for P", "note": "The lattice lengths are the unstrained crystal's, and the bare levels the strained film's.", "hse06_gap_eV": 1.91, "r2scan_rvv10_gap_without_spin_orbit_coupling_eV": 1.52, "spin_orbit_coupling_included": true, "bare_ionisation_energy_eV": 2.48, "bare_electron_affinity_eV": 0.57}, "fit": "1 cell of Sr₄P₂O(110) on 3 of GeO₂(110), with [1-10] along [1-11], in 53.7 Å² and 157 atoms; the film is strained by +1.5% and −2.2% in the plane and +0.1% along its normal", "values": {"valence_offset_eV": 3.81, "conduction_offset_eV": 1.96, "work_of_separation_J_per_m2": 0.93, "shortest_distance_across_A": 2.49, "interface_dipole_eV": -3.1, "alignment": "a broken gap (type III), with the lower conduction edge in GeO₂ and the higher valence edge in Sr₄P₂O"}, "standard_errors": {"valence_offset_eV": 0.2, "conduction_offset_eV": 0.2, "interface_dipole_eV": 0.2}, "definitions": {"valence_offset_eV": "The film's valence edge less the substrate's.", "conduction_offset_eV": "The film's conduction edge less the substrate's.", "work_of_separation_J_per_m2": "The energy to part the interface into two relaxed slabs, with the film still strained.", "shortest_distance_across_A": "The shortest distance between an atom of the substrate and one of the film.", "interface_dipole_eV": "How far joining raises the film's levels against the substrate's, from where a common vacuum level puts them.", "standard_errors": "Rough allowances for tied endings, a field in a slab, charge in r²SCAN's bands or a semimetal's gap on the k-mesh. They aren't statistical, and leave out the method's own error."}, "search": ["the learned potential PET-MAD, with D3's dispersion, relaxed 32 placings, and has a work of separation of 1.19 J/m² for this one", "GeO₂ ends, before relaxing and in one cell of its face, in O, Ge₂O₂ at 1.2 Å, O at 2.4 Å", "Sr₄P₂O ends, before relaxing and in one cell of its face, in Sr, Sr₂P₂O at 1.7 Å (the cut goes through a plane of Sr₂, and leaves it partly filled, with Sr)"], "other_endings": [], "bonding": "shortest distance across 2.49 Å (Sr–O, the film's atom first); contacts within 1.17 times their covalent radii and 0.7 Å of both atoms' shortest: Sr–O 7.5 per nm² at 2.49–2.81 Å, Sr–Ge 1.9 per nm² at 3.16 Å", "structure": {"cell_A": [[2.875, 6.222, 0.0], [-5.751, 6.222, 0.0], [0.0, 0.0, 56.0]], "symbols": "O Ge Ge O O O O Ge Ge O O O O Ge Ge O O O O Ge Ge O O O O Ge Ge O O O O Ge Ge O O O O Ge Ge O O O O Ge Ge O O O O Ge Ge O O O O Ge Ge O O O O Ge Ge O O O O Ge Ge O O O O Ge Ge O O O O Ge Ge O O O O Ge Ge O O O O Ge Ge O O O O Ge Ge O O O O Ge Ge O O O Sr Sr Sr P P O Sr Sr Sr Sr P P O Sr Sr Sr Sr P P O Sr Sr Sr Sr P P O Sr Sr Sr Sr P P O Sr Sr Sr Sr P P O Sr Sr Sr Sr P P O Sr", "substrate_atoms": 108, "positions_from_the_learned_potential_A": [[-2.88, 6.22, 6.52], [-2.88, 9.33, 7.9], [-1.44, 6.22, 7.59], [-1.44, 8.18, 7.62], [-1.44, 10.48, 7.61], [-2.87, 6.22, 8.96], [-2.88, 9.33, 9.7], [-2.88, 6.22, 10.83], [-1.44, 9.33, 10.94], [-4.31, 5.0, 10.89], [-1.44, 7.44, 10.88], [-2.88, 9.33, 12.09], [-2.88, 6.22, 12.79], [-2.88, 9.33, 14.0], [-1.44, 6.22, 14.0], [-1.44, 8.12, 14.0], [-1.44, 10.54, 14.0], [-2.88, 6.22, 15.21], [-2.88, 9.33, 15.9], [-2.88, 6.22, 17.11], [-1.44, 9.33, 17.11], [-4.31, 5.01, 17.11], [-1.44, 7.43, 17.11], [-2.88, 9.33, 18.32], [-2.88, 6.22, 19.01], [-2.87, 9.33, 20.2], [-1.44, 6.22, 20.15], [-1.44, 8.11, 20.25], [-1.44, 10.56, 20.26], [-2.88, 6.23, 21.43], [-2.87, 9.32, 22.14], [-2.87, 6.19, 23.22], [-1.44, 9.31, 23.44], [-4.32, 5.04, 23.51], [-1.44, 7.36, 23.53], [-2.88, 9.31, 24.57], [2.87, 6.22, 6.52], [-0.0, 3.11, 7.9], [-4.32, 6.22, 7.59], [-4.31, 8.18, 7.62], [1.44, 4.26, 7.61], [-2.87, 12.44, 8.96], [-0.0, 3.11, 9.7], [-2.88, 12.44, 10.83], [-4.31, 9.33, 10.94], [1.44, 5.0, 10.89], [-4.31, 7.44, 10.88], [0.0, 3.11, 12.09], [0.0, 0.0, 12.79], [0.0, 3.11, 14.0], [-4.31, 6.22, 14.0], [-4.31, 8.12, 14.0], [1.44, 4.32, 14.0], [0.0, 0.0, 15.21], [0.0, 3.11, 15.9], [0.0, 0.0, 17.11], [1.44, 3.11, 17.11], [1.44, 5.01, 17.11], [-4.31, 7.43, 17.11], [0.0, 3.11, 18.32], [0.0, 0.0, 19.01], [-0.0, 3.11, 20.21], [-4.31, 6.22, 20.15], [-4.31, 8.11, 20.24], [1.44, 4.34, 20.25], [0.01, 0.01, 21.41], [-0.0, 3.08, 22.15], [-5.75, 6.22, 23.18], [1.44, 3.15, 23.37], [1.44, 5.06, 23.48], [-4.31, 7.36, 23.6], [0.03, 3.14, 24.57], [-0.0, 6.22, 6.52], [-0.0, 9.33, 7.9], [1.44, 6.22, 7.59], [-1.44, 1.96, 7.62], [-1.44, 4.26, 7.61], [0.0, 6.22, 8.96], [-0.0, 9.33, 9.7], [-0.0, 6.22, 10.83], [-1.44, 3.11, 10.94], [-1.44, 5.0, 10.89], [1.44, 7.44, 10.88], [-2.88, 3.11, 12.09], [0.0, 6.22, 12.79], [-2.88, 3.11, 14.0], [1.44, 6.22, 14.0], [-1.44, 1.9, 14.0], [-1.44, 4.32, 14.0], [0.0, 6.22, 15.21], [-2.88, 3.11, 15.9], [0.0, 6.22, 17.11], [-1.44, 3.11, 17.11], [-1.44, 5.01, 17.11], [1.44, 7.43, 17.11], [-2.88, 3.11, 18.32], [0.0, 6.22, 19.01], [-2.88, 3.11, 20.21], [1.44, 6.22, 20.14], [-1.44, 1.89, 20.24], [-1.44, 4.34, 20.26], [0.0, 6.23, 21.41], [0.0, 9.31, 22.18], [-0.0, 6.22, 23.19], [-1.44, 3.1, 23.49], [-1.43, 5.04, 23.49], [1.44, 7.37, 23.55], [-0.03, 9.32, 24.61], [-4.35, 8.11, 49.48], [-0.97, 9.08, 47.86], [-0.11, 4.96, 47.85], [-1.08, 1.8, 47.87], [-2.8, 6.19, 47.86], [-3.53, 9.91, 48.18], [-2.67, 11.77, 46.68], [-4.09, 8.64, 46.22], [-2.43, 5.81, 44.67], [1.24, 7.98, 44.67], [0.4, 4.79, 44.67], [-1.48, 9.26, 44.68], [-4.89, 6.94, 44.72], [-4.16, 8.51, 43.02], [-2.73, 11.62, 43.02], [-0.94, 8.98, 41.33], [-0.2, 4.92, 41.32], [-1.05, 1.63, 41.33], [-2.96, 6.06, 41.32], [-3.44, 10.06, 41.32], [-2.72, 11.62, 39.63], [-4.16, 8.51, 39.63], [-2.37, 5.87, 37.93], [-1.64, 1.81, 37.93], [0.38, 4.74, 37.93], [-1.52, 9.17, 37.93], [-4.88, 6.95, 37.93], [-4.16, 8.51, 36.23], [-2.73, 11.62, 36.23], [-0.94, 8.98, 34.53], [-0.2, 4.92, 34.53], [-1.05, 1.63, 34.53], [-2.96, 6.06, 34.53], [-3.44, 10.06, 34.53], [-2.72, 11.62, 32.83], [-4.16, 8.51, 32.83], [-2.44, 5.68, 31.16], [1.21, 7.98, 31.04], [0.42, 4.75, 31.26], [-1.44, 9.24, 31.43], [-4.73, 6.88, 31.14], [-3.83, 8.58, 29.6], [-2.57, 11.75, 29.12], [-0.8, 9.33, 27.06], [-0.03, 5.02, 28.0], [-1.14, 1.79, 28.11], [-2.81, 6.12, 27.74], [-3.55, 10.02, 27.76], [-4.42, 8.25, 26.34]], "relaxed_positions_A": [[-2.88, 6.22, 6.52], [-2.88, 9.33, 7.9], [-1.44, 6.22, 7.59], [-1.44, 8.18, 7.62], [-1.44, 10.48, 7.61], [-2.87, 6.22, 8.96], [-2.88, 9.33, 9.7], [-2.88, 6.22, 10.83], [-1.44, 9.33, 10.94], [-4.31, 5.0, 10.89], [-1.44, 7.44, 10.88], [-2.88, 9.33, 12.09], [-2.88, 6.22, 12.79], [-2.88, 9.33, 14.0], [-1.44, 6.22, 14.0], [-1.44, 8.12, 14.0], [-1.44, 10.54, 14.0], [-2.88, 6.22, 15.21], [-2.88, 9.33, 15.9], [-2.88, 6.22, 17.11], [-1.44, 9.33, 17.11], [-4.31, 5.01, 17.11], [-1.44, 7.43, 17.11], [-2.88, 9.33, 18.32], [-2.88, 6.22, 19.01], [-2.87, 9.33, 20.24], [-1.44, 6.22, 20.18], [-1.43, 8.11, 20.23], [-1.44, 10.55, 20.22], [-2.88, 6.22, 21.43], [-2.87, 9.33, 22.13], [-2.87, 6.19, 23.27], [-1.44, 9.32, 23.44], [-4.34, 5.03, 23.45], [-1.42, 7.39, 23.46], [-2.88, 9.3, 24.57], [2.87, 6.22, 6.52], [-0.0, 3.11, 7.9], [-4.32, 6.22, 7.59], [-4.31, 8.18, 7.62], [1.44, 4.26, 7.61], [-2.87, 12.44, 8.96], [-0.0, 3.11, 9.7], [-2.88, 12.44, 10.83], [-4.31, 9.33, 10.94], [1.44, 5.0, 10.89], [-4.31, 7.44, 10.88], [0.0, 3.11, 12.09], [0.0, 0.0, 12.79], [0.0, 3.11, 14.0], [-4.31, 6.22, 14.0], [-4.31, 8.12, 14.0], [1.44, 4.32, 14.0], [0.0, 0.0, 15.21], [0.0, 3.11, 15.9], [0.0, 0.0, 17.11], [1.44, 3.11, 17.11], [1.44, 5.01, 17.11], [-4.31, 7.43, 17.11], [0.0, 3.11, 18.32], [0.0, 0.0, 19.01], [-0.0, 3.12, 20.25], [-4.31, 6.23, 20.18], [-4.32, 8.12, 20.22], [1.45, 4.33, 20.22], [-0.0, 0.01, 21.4], [0.0, 3.1, 22.14], [-5.75, 6.22, 23.2], [1.44, 3.15, 23.39], [1.45, 5.06, 23.45], [-4.33, 7.38, 23.54], [0.04, 3.14, 24.59], [-0.0, 6.22, 6.52], [-0.0, 9.33, 7.9], [1.44, 6.22, 7.59], [-1.44, 1.96, 7.62], [-1.44, 4.26, 7.61], [0.0, 6.22, 8.96], [-0.0, 9.33, 9.7], [-0.0, 6.22, 10.83], [-1.44, 3.11, 10.94], [-1.44, 5.0, 10.89], [1.44, 7.44, 10.88], [-2.88, 3.11, 12.09], [0.0, 6.22, 12.79], [-2.88, 3.11, 14.0], [1.44, 6.22, 14.0], [-1.44, 1.9, 14.0], [-1.44, 4.32, 14.0], [0.0, 6.22, 15.21], [-2.88, 3.11, 15.9], [0.0, 6.22, 17.11], [-1.44, 3.11, 17.11], [-1.44, 5.01, 17.11], [1.44, 7.43, 17.11], [-2.88, 3.11, 18.32], [0.0, 6.22, 19.01], [-2.87, 3.11, 20.27], [1.44, 6.23, 20.16], [-1.44, 1.9, 20.21], [-1.44, 4.33, 20.23], [0.0, 6.23, 21.4], [0.01, 9.34, 22.16], [0.0, 6.23, 23.21], [-1.44, 3.11, 23.52], [-1.41, 5.03, 23.48], [1.45, 7.4, 23.5], [-0.03, 9.34, 24.63], [-4.32, 8.0, 49.43], [-0.95, 8.97, 47.81], [-0.09, 4.85, 47.8], [-1.06, 1.69, 47.82], [-2.78, 6.08, 47.81], [-3.5, 9.81, 48.13], [-2.65, 11.66, 46.63], [-4.07, 8.53, 46.17], [-2.4, 5.7, 44.62], [1.27, 7.88, 44.62], [0.43, 4.68, 44.62], [-1.45, 9.15, 44.63], [-4.87, 6.83, 44.67], [-4.14, 8.4, 42.97], [-2.7, 11.51, 42.97], [-0.91, 8.87, 41.28], [-0.18, 4.81, 41.27], [-1.03, 1.52, 41.28], [-2.93, 5.95, 41.27], [-3.42, 9.95, 41.27], [-2.7, 11.51, 39.58], [-4.14, 8.4, 39.58], [-2.35, 5.76, 37.88], [-1.62, 1.7, 37.88], [0.41, 4.63, 37.88], [-1.49, 9.06, 37.88], [-4.86, 6.84, 37.88], [-4.14, 8.4, 36.18], [-2.7, 11.51, 36.18], [-0.91, 8.87, 34.48], [-0.18, 4.81, 34.48], [-1.03, 1.52, 34.48], [-2.93, 5.95, 34.48], [-3.42, 9.95, 34.48], [-2.7, 11.51, 32.78], [-4.14, 8.4, 32.78], [-2.38, 5.62, 31.14], [1.25, 7.87, 31.0], [0.48, 4.61, 31.1], [-1.45, 9.14, 31.28], [-4.74, 6.78, 31.07], [-3.87, 8.44, 29.52], [-2.56, 11.57, 29.15], [-0.88, 9.24, 27.01], [0.03, 4.9, 27.85], [-1.13, 1.6, 27.99], [-2.78, 6.0, 27.8], [-3.48, 9.85, 27.66], [-4.39, 8.06, 26.27]], "largest_force_eV_per_A": 0.195}, "notes_on_the_results": {"warnings": ["The slab of GeO₂ carries a field, by which its levels are put 0.27 eV lower at the interface than in its middle. The values are less sure for that.", "Sr₄P₂O's bare levels, and so the dipole, are those of its partly filled plane, and may be far from a real surface's. So may the line-up, where the crystals hardly bond.", "In r²SCAN's narrower gaps the two crystals' bands overlap, so charge that passes between them may make the offsets too small."]}, "run_times": ["structure search with the learned potential PET-MAD and D3 (157 atoms): 548 s on 16 vCPUs (AMD EPYC).", "r²SCAN+rVV10 potentials and edges of a bulk crystal in our DFT code, 2 runs (6 to 7 atoms): 4 to 6 s each on 16 vCPUs (AMD EPYC).", "HSE06 band edges of a bulk crystal in our DFT code, 2 runs (6 to 7 atoms): 5 to 9 s each on 16 vCPUs (AMD EPYC).", "r²SCAN+rVV10 relaxation of a slab in our DFT code, 3 runs (49 to 157 atoms): 46 to 831 s each on 16 vCPUs (AMD EPYC, Intel Xeon).", "r²SCAN+rVV10 single point of a slab in our DFT code, 3 runs (49 to 157 atoms): 50 to 266 s each on 16 vCPUs (AMD EPYC)."]}